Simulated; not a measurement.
{"title": "Ar dissolved in Ru₂Al₃, between its sites and at its vacancies", "series": ["Ar in intermetallic compounds, at vacancies", "Ar in intermetallic compounds, between the sites", "Light impurities in Ru₂Al₃, at Al vacancies", "Light impurities in Ru₂Al₃, at Ru vacancies", "Light impurities in Ru₂Al₃, between the sites"], "method": "Plane-wave PAW DFT in VASP 6.6.1, in a neutral periodic cell of the ideal crystal, of fixed size, with no spin–orbit coupling. The supercells have no spin, though PBEsol tested the guest's main structures for a moment. The learned potentials PET-MAD-S 1.6 and PET-OMat-S 1.0 proposed structures and shaped the optimiser's steps, and give none of the values. r²SCAN relaxed them with quicker settings: a coarse 2×2×2 k-mesh, a smearing of 0.2 eV, a cutoff of 400 eV, and softer PAW datasets, some with fewer semicore shells. Those also gave the guest's force constants, by central differences with the host held still. Its final energies are single points at 500 eV, with the recommended or harder datasets, on a 5×5×5 mesh in the coarse mesh's density (Harris's energy), extrapolated from a smearing of 0.1 eV to none. For those each structure was given any symmetry that it had within 0.1 Å, and stretched to those datasets' lattice, which was relaxed at 800 eV. r²SCAN+rVV10, PBEsol and RPBE gave single points at those structures on the coarse mesh, stretched to each one's own lattice (for r²SCAN+rVV10 only to first order, by the pressure), and take r²SCAN's correction for the mesh and its force constants. Each relaxed its own gases and elements.", "search": "Each potential relaxed the guest from starts all over the crystal and within 2.8 Å of each vacancy, and shook the lowest forms. Forms with a neighbour of another element in the vacancy, and the guest at that neighbour's site, were also sought. r²SCAN screened the unlike low ones by single points, and relaxed the likeliest. A lower form can be missed, and the guest meets no other defect or guest. Twenty random cases were searched again, harder and from another seed but with the same potentials. They gave no lower interstitial, and one trap that was 0.04 eV lower. ", "definitions": "A solution energy is that of putting one guest atom in the crystal, in the lowest form found, and is positive where that costs energy. It's static unless it has the zero-point energies, of the guest and the gas alone. At a vacancy the guest may take the empty site or lie beside it, and the removed atom joins its own pure element (face-centred cubic Al; hexagonal close-packed Ru), so those energies are lower in a crystal that is poor in that element, and the sites are not for one equilibrium. A binding energy is that gained when an interstitial guest meets a vacancy that is already there. A solubility is the guests per host atom in equilibrium with 1 bar of each named gas, for an ideal gas and guests that don't meet. Above about −2 it only says how far the guest's activity must fall for the solution to be dilute, and any compound that the guest forms with the host would cap it. Values at a temperature count the guest's own harmonic vibrations and its equivalent places, but not the host's vibrations, expansion, melting or changes of phase, which can be worth a decade or two. A relaxation volume is the defect's swelling of the crystal at a fixed shape: the rise in the cell's pressure times its volume, over the bulk modulus for an even scaling of the perfect crystal. A free crystal's can differ much where the crystal is anisotropic or its atoms shift under pressure, and a small one even in sign. The strain energy is roughly what the even swelling would release, and hasn't been taken off.", "known_errors": "We found no sound measurement for this sort of guest and host, so these values are unchecked. In tests, a still finer mesh moved solution and binding energies by up to 0.07 eV (6%) in eight cases, harder datasets at 600 eV by up to 0.04 eV (1%) in six, and a self-consistent density moved five solution energies by up to 0.03 eV (1%). Seventeen metals' vacancies were within 3% of a second program's. The fine mesh's own correction can be 0.6 eV (20 to 60%), so the other methods, which borrow it, aren't wholly independent. The cell's size wasn't tested. Relaxation volumes come from the coarse mesh, and were up to 12% off for five interstitials, and probably about 20% for copper's vacancy, though one doubtful test gave 50%.", "doubts": ["Some of these results are doubtful; see the notes after them."], "host": {"name": "Ru₂Al₃", "structure": "Os₂Al₃ type", "space_group": "I4/mmm (139)", "r²SCAN lattice constants, Å": [3.077, 3.077, 14.277], "r²SCAN bulk modulus, under a uniform stretch with no relaxation, GPa": 199, "supercell": "125 sites, about 13 Å or more from their images", "formation energy, eV per atom": {"r²SCAN": -0.78, "r²SCAN+rVV10": -0.76, "PBEsol": -0.67, "RPBE": -0.68}, "r²SCAN mean Bader charges, e": {"Ru": -2.85, "Al": 1.9}}, "forms": {"as an interstitial": {"solution energy, eV": {"from Ar gas": {"static": {"r²SCAN": 11.12, "r²SCAN+rVV10": 11.01, "PBEsol": 10.49, "RPBE": 11.07}, "with zero-point energies": {"r²SCAN": 11.17, "r²SCAN+rVV10": 11.05, "PBEsol": 10.53, "RPBE": 11.12}}}, "agreement": "r²SCAN, r²SCAN+rVV10, PBEsol and RPBE put the static solution energy from Ar gas from 10.49 to 11.12 eV, a spread of 6% of r²SCAN's value.", "log₁₀ of the solubility in this form": {"under Ar": {"100 °C": {"r²SCAN": -157.8, "r²SCAN+rVV10": -156.3, "PBEsol": -149.3, "RPBE": -157.2}, "400 °C": {"r²SCAN": -90.8, "r²SCAN+rVV10": -89.9, "PBEsol": -86.0, "RPBE": -90.4}, "800 °C": {"r²SCAN": -59.6, "r²SCAN+rVV10": -59.1, "PBEsol": -56.7, "RPBE": -59.4}}}, "r²SCAN's lowest form": {"form": "The guest lies 1.54 Å from the nearest site, which is one of Al. Sites with no atom of their own within 0.7 Å: Al (1.5 Å from the guest), Al (1.5 Å from the guest). An atom of Al (2.3 Å from the guest) lies off the sites, or shares one. An atom of Al (2.3 Å from the guest) lies off the sites, or shares one.", "guest's nearest atoms' distances, Å": {"Al": [2.25, 2.25], "Ru": [2.34, 2.34, 2.34, 2.34]}, "guest's Bader charge, e": -0.48, "guest's Bader volume, Å³": 13.2, "quanta of the guest's vibrations, meV": [31, 31, 35], "relaxation volume, Å³": 26.3, "strain energy of the fixed cell, eV": 0.25, "atoms around the guest (x y z from it, Å)": "Al 0.00 2.25 0.00; Al 0.00 -2.25 0.00; Ru -1.60 0.00 -1.71; Ru 1.60 0.00 -1.71; Ru -1.60 0.00 1.71; Ru 1.60 0.00 1.71; Al 0.00 1.63 -2.86; Al 0.00 -1.63 -2.86; Al 0.00 1.63 2.86; Al 0.00 -1.63 2.86; Al -3.11 1.59 0.00; Al 3.11 1.59 0.00; Al -3.11 -1.59 0.00; Al 3.11 -1.59 0.00"}}, "at the Al vacancy": {"site": "Al has 2 kinds of site, and its lowest vacancy found is on the Wyckoff site 4e with or without the guest.", "lone vacancy's formation energy, eV": {"r²SCAN": 3.29, "r²SCAN+rVV10": 3.36, "PBEsol": 3.15, "RPBE": 2.9}, "solution energy, with the making of the vacancy, eV": {"from Ar gas": {"static": {"r²SCAN": 8.99, "r²SCAN+rVV10": 8.82, "PBEsol": 8.17, "RPBE": 8.75}, "with zero-point energies": {"r²SCAN": 9.02, "r²SCAN+rVV10": 8.85, "PBEsol": 8.21, "RPBE": 8.79}}}, "binding energy, eV": {"static": {"r²SCAN": 5.42, "r²SCAN+rVV10": 5.54, "PBEsol": 5.47, "RPBE": 5.21}, "with zero-point energies": {"r²SCAN": 5.43, "r²SCAN+rVV10": 5.56, "PBEsol": 5.48, "RPBE": 5.23}}, "agreement": "r²SCAN, r²SCAN+rVV10, PBEsol and RPBE put the static binding energy from 5.21 to 5.54 eV, a spread of 6% of r²SCAN's value.", "log₁₀ of the vacancies per host atom that would trap half of the guests": {"100 °C": {"r²SCAN": -74.1, "r²SCAN+rVV10": -75.7, "PBEsol": -74.8, "RPBE": -71.3}, "400 °C": {"r²SCAN": -41.4, "r²SCAN+rVV10": -42.4, "PBEsol": -41.8, "RPBE": -39.9}, "800 °C": {"r²SCAN": -26.3, "r²SCAN+rVV10": -26.9, "PBEsol": -26.5, "RPBE": -25.3}}, "in r²SCAN": {"form": "The guest is on a site of Al, 0.17 Å from its centre.", "guest's nearest atoms' distances, Å": {"Ru": [2.63, 2.63, 2.63, 2.63, 2.71], "Al": [2.72, 2.72, 2.72, 2.72, 3.01, 3.14, 3.14, 3.14, 3.14]}, "guest's Bader charge, e": -0.29, "guest's Bader volume, Å³": 14.1, "quanta of the guest's vibrations, meV": [20, 24, 24], "relaxation volume, Å³": 7.4, "strain energy of the fixed cell, eV": 0.02, "atoms around the guest (x y z from it, Å)": "Ru 1.55 -1.55 1.44; Ru -1.55 -1.55 1.44; Ru 1.55 1.55 1.44; Ru -1.55 1.55 1.44; Ru 0.00 0.00 -2.71; Al -1.62 1.62 -1.46; Al 1.62 1.62 -1.46; Al -1.62 -1.62 -1.46; Al 1.62 -1.62 -1.46; Al 0.00 0.00 3.01; Al 3.14 0.00 0.17; Al -3.14 0.00 0.17; Al 0.00 -3.14 0.17; Al 0.00 3.14 0.17"}}, "at the Ru vacancy": {"lone vacancy's formation energy, eV": {"r²SCAN": 2.67, "r²SCAN+rVV10": 2.72, "PBEsol": 2.42, "RPBE": 2.34}, "solution energy, with the making of the vacancy, eV": {"from Ar gas": {"static": {"r²SCAN": 8.81, "r²SCAN+rVV10": 8.69, "PBEsol": 8.03, "RPBE": 8.48}, "with zero-point energies": {"r²SCAN": 8.84, "r²SCAN+rVV10": 8.72, "PBEsol": 8.06, "RPBE": 8.51}}}, "binding energy, eV": {"static": {"r²SCAN": 4.98, "r²SCAN+rVV10": 5.04, "PBEsol": 4.88, "RPBE": 4.92}, "with zero-point energies": {"r²SCAN": 4.99, "r²SCAN+rVV10": 5.06, "PBEsol": 4.9, "RPBE": 4.94}}, "agreement": "r²SCAN, r²SCAN+rVV10, PBEsol and RPBE put the static binding energy from 4.88 to 5.04 eV, a spread of 3% of r²SCAN's value.", "log₁₀ of the vacancies per host atom that would trap half of the guests": {"100 °C": {"r²SCAN": -68.2, "r²SCAN+rVV10": -69.1, "PBEsol": -67.0, "RPBE": -67.5}, "400 °C": {"r²SCAN": -38.2, "r²SCAN+rVV10": -38.8, "PBEsol": -37.5, "RPBE": -37.8}, "800 °C": {"r²SCAN": -24.4, "r²SCAN+rVV10": -24.7, "PBEsol": -23.9, "RPBE": -24.1}}, "in r²SCAN": {"form": "The guest is on a site of Ru, 0.44 Å from its centre.", "guest's nearest atoms' distances, Å": {"Al": [2.61, 2.61, 2.61, 2.61, 2.66, 3.06, 3.06, 3.06, 3.06], "Ru": [3.12, 3.12, 3.12, 3.12, 3.38]}, "guest's Bader charge, e": -0.37, "guest's Bader volume, Å³": 16.4, "quanta of the guest's vibrations, meV": [16, 24, 24], "relaxation volume, Å³": 15.5, "strain energy of the fixed cell, eV": 0.09, "atoms around the guest (x y z from it, Å)": "Al 1.73 -1.73 0.91; Al -1.73 -1.73 0.91; Al 1.73 1.73 0.91; Al -1.73 1.73 0.91; Al 0.00 0.00 2.66; Al 1.65 -1.65 -1.99; Al -1.65 -1.65 -1.99; Al 1.65 1.65 -1.99; Al -1.65 1.65 -1.99; Ru 3.10 0.00 -0.42; Ru -3.10 0.00 -0.42; Ru 0.00 -3.10 -0.42; Ru 0.00 3.10 -0.42; Ru 0.00 0.00 -3.38"}}}, "notes_on_the_results": {"doubts": ["The fixed cell holds 0.25 eV of strain with the lowest interstitial, and in a larger one its energy would probably be lower by half of that or more."]}, "run_times": ["a perfect crystal, relaxed in r²SCAN in VASP, 4 runs (1 to 5 atoms): 50 to 1,360 s each on 32 vCPUs (AMD EPYC).", "a perfect crystal, relaxed in PBEsol in VASP, 3 runs (1 to 5 atoms): 27 to 375 s each on 32 vCPUs (AMD EPYC).", "a perfect crystal, relaxed in RPBE in VASP, 3 runs (1 to 5 atoms): 27 to 685 s each on 32 vCPUs (AMD EPYC).", "a perfect crystal, relaxed in r²SCAN+rVV10 in VASP, 3 runs (1 to 5 atoms): 52 to 811 s each on 32 vCPUs (AMD EPYC, Intel Xeon).", "a reference gas, relaxed in r²SCAN in VASP, with its vibrations (1 atoms): 55 s on 16 vCPUs (AMD EPYC).", "a reference gas, relaxed in PBEsol in VASP, with its vibrations (1 atoms): 25 s on 16 vCPUs (Intel Xeon).", "a reference gas, relaxed in RPBE in VASP, with its vibrations (1 atoms): 31 s on 16 vCPUs (AMD EPYC).", "a reference gas, relaxed in r²SCAN+rVV10 in VASP, with its vibrations (1 atoms): 80 s on 16 vCPUs (Intel Xeon).", "single points in r²SCAN and r²SCAN+rVV10 in VASP, with Bader charges by critic2, and r²SCAN's levels on the fine mesh, 10 runs (124 to 126 atoms): 1,997 to 5,497 s each on 32 vCPUs (AMD EPYC, Intel Xeon).", "a PBEsol single point in VASP, on the coarse mesh, 10 runs (124 to 126 atoms): 639 to 1,093 s each on 16 vCPUs (AMD EPYC, Intel Xeon).", "a RPBE single point in VASP, on the coarse mesh, 10 runs (124 to 126 atoms): 545 to 1,352 s each on 16 vCPUs (AMD EPYC, Intel Xeon).", "a search for forms and paths with the learned potential PET-MAD-S 1.6, which only proposes structures (126 atoms): 1,010 s on 8 vCPUs (AMD EPYC).", "a search for forms and paths with the learned potential PET-OMat-S 1.0, which only proposes structures (126 atoms): 635 s on 8 vCPUs (AMD EPYC).", "the choice of the next runs, with any further paths from the learned potential PET-MAD-S 1.6, 16 runs: 2 to 326 s each on 4 vCPUs (AMD EPYC, Intel Xeon).", "a r²SCAN single point in VASP, to screen a proposed structure, 54 runs (124 to 126 atoms): 425 to 1,940 s each on 16 vCPUs (AMD EPYC, Intel Xeon).", "a r²SCAN relaxation in VASP, with the guest's force constants, 9 runs (125 to 126 atoms): 2,047 to 3,968 s each on 32 vCPUs (AMD EPYC, Intel Xeon).", "a r²SCAN search for a saddle in VASP, with the guest's force constants and a descent to its ends, 9 runs (126 atoms): 1,995 to 8,860 s each on 32 vCPUs (AMD EPYC, Intel Xeon).", "PBEsol single points in VASP, with and without spin, 4 runs (125 to 126 atoms): 1,184 to 1,590 s each on 16 vCPUs (AMD EPYC, Intel Xeon).", "a search for single sites' forms with the learned potential PET-MAD-S 1.6, which only proposes structures, 2 runs (124 atoms): 373 to 546 s each on 4 vCPUs (AMD EPYC).", "a search for single sites' forms with the learned potential PET-OMat-S 1.0, which only proposes structures, 2 runs (124 atoms): 271 to 340 s each on 4 vCPUs (AMD EPYC).", "a r²SCAN relaxation in VASP, 3 runs (124 atoms): 877 to 1,024 s each on 32 vCPUs (AMD EPYC).", "a search for the guest's forms at a vacancy with the learned potential PET-MAD-S 1.6, which only proposes structures, 4 runs (125 atoms): 195 to 366 s each on 8 vCPUs (AMD EPYC).", "a search for the guest's forms at a vacancy with the learned potential PET-OMat-S 1.0, which only proposes structures, 2 runs (125 atoms): 125 to 159 s each on 8 vCPUs (AMD EPYC)."]}